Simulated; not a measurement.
{"material": "I-42d ZnCN₂(100) on P-4m2 Si₃Ge(210) [diamond structure (310)]", "family": "junctions of semiconductors and insulators", "design": {"substrate": "Si3Ge", "film": "ZnCN2", "fit": 1}, "method": "One abrupt interface between two stoichiometric slabs in vacuum, at 0 K, with the film strained to the substrate. Indices are on the axes of each space group's standard setting. Each crystal was relaxed beforehand in r²SCAN+rVV10 in VASP. The learned potential PET-MAD ranked its faces and endings, and with D3 chose the arrangement, and but for magnetic metals and some other magnets set the film's thinning and inner displacements and each slab's far face, which DFT holds as they are. r²SCAN+rVV10 in our DFT code (PAW, 480 eV, dipole correction) relaxed up to 6 Å on each side of the interface, and the same atoms of each slab alone, for up to three pairs of endings. The values are those of the pair with the highest work of separation less the cost of its two cuts, which is the potential's less what the bare slabs gain in DFT. Band edges are those of the unstrained bulk crystals in HSE06, plus any spin–orbit shift from r²SCAN in VASP, lined up by the atoms' potentials in each slab's middle, and followed to the interface along any field there.", "check_against_measurements": {"summary": "The valence offsets were compared with published measurements on 103 pairs, whatever face was measured, and the conduction offsets on 40, many of them derived from measured gaps. They were 0.91 and 0.93 eV off (root mean square). Half of the valence offsets were within 0.38 eV, but 19 missed by over 1 eV, and the worst by 3.9 eV. Sorted afterwards, those with a face that is said to be made neutral by a partly filled plane, or with a warning of a field, did no better than predicting no change, and those with a gap of over 6 eV were about 1.2 eV off. The work and the dipole are unchecked. About a fifth of the library was added after this comparison: most of its magnets, ordered alloys and semimetals, every crystal of over 24 atoms, and those with Pr, Nd or a noble gas.", "properties": {"valence offset": {"bar": "missed, with a mean error in a change of 0.92 eV, against a bar of 0.35 and 1.76 for predicting no change", "least_change_taken_as_resolved": "0.95 eV"}, "conduction offset": {"bar": "missed, with a mean error in a change of 0.70 eV, against a bar of 0.35 and 1.42 for predicting no change", "least_change_taken_as_resolved": "0.95 eV"}}}, "known_limit": "Our DFT code often warns that a k-mesh, which is shifted off Γ, lacks the crystal's symmetry. For 107 bulk crystals with that warning, the HSE06 gaps were within 0.1 eV of VASP's. Its effect on the slabs is untested.", "warnings": ["Under this face, Si₃Ge's ordered cell has planes with unlike shares of Si and Ge, where a random alloy's are alike. So its bare levels and the values belong to this ordering and ending, and needn't be the alloy's.", "Si₃Ge is a small ordered cell, which stands for a crystal whose mixed atoms are usually disordered. Its gap and band edges may differ from a random one's by a few tenths of an eV.", "Nothing tests how far the two crystals would react in time, or whether this interface could be grown. Other faces, endings or oxygen contents can give very different values."], "caution": "Some of these results are doubtful; see the notes after them.", "substrate": {"formula": "Si3Ge", "space_group": "P-4m2", "lattice_lengths_A": [3.868, 3.868, 5.496], "face": "(210)", "cells_in_the_ending": 1, "outer_planes_before_relaxing": "Si, SiGe at 0.9 Å, Si₂ at 1.7 Å, SiGe at 2.6 Å (the cut goes through a plane of Si₂, and leaves it partly filled, with Si)", "on_the_relaxed_bare_face": "each element's outermost atom lies at a depth of 0.0 Å for Ge and 0.2 Å for Si", "hse06_gap_eV": 0.82, "r2scan_rvv10_gap_without_spin_orbit_coupling_eV": 0.47, "spin_orbit_coupling_included": true, "bare_ionisation_energy_eV": 5.24, "bare_electron_affinity_eV": 4.42}, "film": {"formula": "ZnCN2", "space_group": "I-42d", "lattice_lengths_A": [8.693, 8.693, 5.449], "face": "(100)", "cells_in_the_ending": 1, "outer_planes_before_relaxing": "N, ZnC at 0.5 Å, N at 1.0 Å, ZnCN₂ at 2.1 Å (the cut goes through a plane of Zn₂C₂, and leaves it partly filled, with ZnC)", "on_the_relaxed_bare_face": "each element's outermost atom lies at a depth of 0.0 Å for N, 0.4 Å for C and 0.7 Å for Zn", "note": "The lattice lengths are the unstrained crystal's, and the bare levels the strained film's.", "hse06_gap_eV": 4.92, "r2scan_rvv10_gap_without_spin_orbit_coupling_eV": 3.79, "spin_orbit_coupling_included": true, "bare_ionisation_energy_eV": 7.27, "bare_electron_affinity_eV": 2.35}, "fit": "1 cell of ZnCN₂(100) on 1 of Si₃Ge(210), with [001] along [001], in 47.5 Å² and 138 atoms; the film is strained by +0.9% and −0.5% in the plane and −0.4% along its normal", "values": {"valence_offset_eV": -2.23, "conduction_offset_eV": 1.87, "work_of_separation_J_per_m2": 1.47, "shortest_distance_across_A": 1.83, "interface_dipole_eV": -0.2, "alignment": "straddling (type I), with the lower conduction edge in Si₃Ge and the higher valence edge in Si₃Ge"}, "standard_errors": {}, "definitions": {"valence_offset_eV": "The film's valence edge less the substrate's.", "conduction_offset_eV": "The film's conduction edge less the substrate's.", "work_of_separation_J_per_m2": "The energy to part the interface into two relaxed slabs, with the film still strained.", "shortest_distance_across_A": "The shortest distance between an atom of the substrate and one of the film.", "interface_dipole_eV": "How far joining raises the film's levels against the substrate's, from where a common vacuum level puts them."}, "search": ["the learned potential PET-MAD, with D3's dispersion, relaxed 48 placings of 2 pairs of endings, and has a work of separation of 1.37 J/m² for this one", "Si₃Ge ends, before relaxing and in one cell of its face, in Si, SiGe at 0.9 Å, Si₂ at 1.7 Å, SiGe at 2.6 Å (the cut goes through a plane of Si₂, and leaves it partly filled, with Si)", "ZnCN₂ ends, before relaxing and in one cell of its face, in N, ZnC at 0.5 Å, N at 1.0 Å, ZnCN₂ at 2.1 Å (the cut goes through a plane of Zn₂C₂, and leaves it partly filled, with ZnC)", "Si₃Ge's indices are on its ordered cell's axes, and its (210) is the (310) face of its parent diamond structure", "the far face of Si₃Ge, away from the interface, is capped with hydrogen, which the count of atoms includes"], "other_endings": ["in the same DFT with ZnCN₂ ending in Zn, CN₂ at 1.0 Å, N₂ at 2.1 Å, Zn₂C₂ at 2.6 Å, which ranks 0.10 J/m² behind: valence offset −2.77 eV, conduction offset +1.33 eV, dipole −1.25 eV and work of separation 1.37 J/m², with a bare ionisation energy of 6.76 eV for ZnCN₂ and N–Si nearest across (its joined cell's furthest atom, of Zn, moved 2.53 Å; less sure, for a rearranged joined cell, a rearranged bare slab and the start of a reaction or of mixing)"], "bonding": "shortest distance across 1.83 Å (N–Si, the film's atom first); contacts within 1.17 times their covalent radii and 0.7 Å of both atoms' shortest: N–Si 2.1 per nm² at 1.83 Å, N–Ge 2.1 per nm² at 2.05 Å, Zn–Si 4.2 per nm² at 2.35–2.36 Å", "structure": {"cell_A": [[5.496, 0.0, 0.0], [0.0, 8.649, 0.0], [0.0, 0.0, 60.48]], "symbols": "Si Ge Si Si Si Ge Si Si Si Ge Si Si Si Ge Si Si Si Ge Si Si Si Ge Si Si Si Ge Si Si Si Ge Si Si Si Ge Si Si Si Ge Si Si Si Ge Si Si Si Ge Si Si Si Ge Si Si H H H H H H N Zn C N N N C Zn Zn C N N N N Zn Zn C C N N N N C Zn Zn C N N N N Zn Zn C C N N N N C Zn Zn C N N N N Zn Zn C C N N N N C Zn Zn C N N N N Zn Zn C C N N N N C Zn Zn C N N N Zn C N", "substrate_atoms": 58, "positions_from_the_learned_potential_A": [[2.99, 4.6, 8.43], [0.11, 1.83, 9.28], [1.39, 6.06, 9.32], [2.69, 7.75, 10.25], [4.09, 3.45, 10.16], [5.5, 5.16, 11.04], [1.4, 0.88, 11.04], [2.75, 2.6, 11.9], [4.1, 6.9, 11.92], [5.49, 0.0, 12.76], [1.41, 4.33, 12.77], [2.75, 6.05, 13.64], [4.08, 1.73, 13.63], [0.0, 3.46, 14.5], [1.4, 7.78, 14.5], [2.75, 0.86, 15.36], [4.09, 5.19, 15.36], [0.0, 6.92, 16.23], [1.4, 2.59, 16.23], [2.75, 4.32, 17.09], [4.09, 0.0, 17.09], [0.0, 1.73, 17.96], [1.4, 6.05, 17.96], [2.75, 7.78, 18.82], [4.09, 3.46, 18.82], [0.0, 5.19, 19.69], [1.4, 0.86, 19.69], [2.75, 2.59, 20.55], [4.09, 6.92, 20.55], [0.0, 0.0, 21.42], [1.4, 4.32, 21.42], [2.75, 6.05, 22.28], [4.09, 1.73, 22.28], [0.0, 3.46, 23.15], [1.4, 7.78, 23.15], [2.75, 0.86, 24.01], [4.09, 5.19, 24.01], [0.0, 6.92, 24.88], [1.4, 2.59, 24.88], [2.71, 4.34, 25.68], [4.11, 0.03, 25.76], [0.04, 1.73, 26.69], [1.42, 6.06, 26.61], [2.79, 7.77, 27.48], [4.05, 3.52, 27.37], [5.45, 5.23, 28.29], [1.5, 0.8, 28.47], [2.82, 2.63, 29.15], [4.07, 6.95, 29.27], [5.36, 0.15, 30.2], [0.93, 3.78, 29.91], [4.57, 2.37, 30.71], [4.03, 5.46, 7.79], [2.48, 3.71, 7.36], [4.93, 0.76, 8.44], [1.05, 2.55, 8.33], [0.54, 6.64, 8.24], [3.54, 8.23, 9.13], [1.47, 5.98, 53.12], [3.1, 5.4, 52.38], [0.37, 6.17, 52.72], [4.71, 6.44, 52.31], [0.74, 3.05, 50.82], [3.0, 3.86, 51.23], [1.84, 3.46, 51.01], [4.63, 7.48, 50.7], [4.51, 3.44, 50.11], [1.77, 7.86, 49.96], [0.65, 8.33, 49.91], [2.88, 7.36, 49.9], [4.22, 1.93, 48.78], [4.71, 5.15, 48.88], [0.36, 0.94, 48.33], [3.08, 6.09, 48.27], [0.33, 5.15, 48.38], [3.1, 1.89, 48.3], [1.44, 5.08, 47.89], [1.98, 1.92, 47.82], [3.3, 7.44, 46.8], [0.11, 8.26, 46.8], [4.46, 7.85, 46.75], [1.7, 3.52, 46.64], [1.7, 7.85, 45.74], [4.45, 3.53, 45.63], [3.29, 3.93, 45.58], [0.1, 3.12, 45.57], [1.47, 6.28, 44.49], [1.94, 0.77, 44.49], [3.08, 5.22, 44.03], [0.33, 1.83, 44.02], [3.08, 0.82, 44.03], [0.33, 6.24, 44.03], [4.21, 0.78, 43.56], [4.69, 6.28, 43.57], [0.56, 3.11, 42.47], [2.86, 3.94, 42.47], [1.71, 3.52, 42.42], [4.45, 7.85, 42.31], [4.45, 3.53, 41.41], [1.7, 7.85, 41.3], [0.55, 8.26, 41.25], [2.85, 7.44, 41.24], [4.22, 1.95, 40.16], [4.69, 5.1, 40.16], [0.33, 0.9, 39.7], [3.08, 6.15, 39.69], [0.33, 5.14, 39.7], [3.08, 1.92, 39.7], [1.46, 5.1, 39.23], [1.94, 1.95, 39.24], [3.3, 7.44, 38.14], [0.11, 8.26, 38.14], [4.46, 7.85, 38.08], [1.7, 3.52, 37.98], [1.7, 7.85, 37.08], [4.45, 3.53, 36.97], [3.29, 3.93, 36.92], [0.1, 3.12, 36.91], [1.41, 6.3, 35.8], [1.96, 0.74, 35.78], [3.06, 5.26, 35.39], [0.31, 1.76, 35.45], [3.07, 0.81, 35.29], [0.27, 6.31, 35.35], [4.19, 0.81, 34.78], [4.63, 6.41, 34.92], [0.53, 3.0, 33.88], [2.8, 3.88, 33.94], [1.66, 3.44, 33.87], [4.4, 7.88, 33.54], [4.31, 3.21, 32.91], [1.55, 7.96, 32.34], [0.36, 8.25, 32.09], [2.68, 7.6, 32.55], [4.67, 5.37, 32.21], [3.05, 6.07, 31.18], [0.28, 5.22, 31.78], [1.38, 4.93, 31.26]], "relaxed_positions_A": [[2.99, 4.6, 8.43], [0.11, 1.83, 9.28], [1.39, 6.06, 9.32], [2.69, 7.75, 10.25], [4.09, 3.45, 10.16], [5.5, 5.16, 11.04], [1.4, 0.88, 11.04], [2.75, 2.6, 11.9], [4.1, 6.9, 11.92], [5.49, 0.0, 12.76], [1.41, 4.33, 12.77], [2.75, 6.05, 13.64], [4.08, 1.73, 13.63], [0.0, 3.46, 14.5], [1.4, 7.78, 14.5], [2.75, 0.86, 15.36], [4.09, 5.19, 15.36], [0.0, 6.92, 16.23], [1.4, 2.59, 16.23], [2.75, 4.32, 17.09], [4.09, 0.0, 17.09], [0.0, 1.73, 17.96], [1.4, 6.05, 17.96], [2.75, 7.78, 18.82], [4.09, 3.46, 18.82], [0.0, 5.19, 19.69], [1.4, 0.86, 19.69], [2.75, 2.59, 20.55], [4.09, 6.92, 20.55], [0.0, 0.0, 21.42], [1.4, 4.32, 21.42], [2.75, 6.05, 22.28], [4.09, 1.73, 22.28], [0.0, 3.46, 23.15], [1.4, 7.78, 23.15], [2.75, 0.86, 24.01], [4.09, 5.19, 24.01], [0.0, 6.92, 24.88], [1.4, 2.59, 24.88], [2.72, 4.34, 25.68], [4.12, 0.02, 25.76], [0.03, 1.74, 26.7], [1.41, 6.06, 26.6], [2.8, 7.76, 27.47], [4.05, 3.53, 27.38], [5.45, 5.24, 28.29], [1.51, 0.8, 28.45], [2.81, 2.63, 29.15], [4.05, 6.95, 29.28], [5.37, 0.16, 30.17], [0.92, 3.79, 29.91], [4.57, 2.36, 30.7], [4.03, 5.46, 7.79], [2.48, 3.71, 7.36], [4.93, 0.76, 8.44], [1.05, 2.55, 8.33], [0.54, 6.64, 8.24], [3.54, 8.23, 9.13], [1.47, 5.97, 53.13], [3.1, 5.39, 52.39], [0.36, 6.17, 52.73], [4.7, 6.44, 52.32], [0.73, 3.04, 50.84], [3.0, 3.86, 51.25], [1.83, 3.45, 51.02], [4.63, 7.47, 50.72], [4.51, 3.43, 50.12], [1.77, 7.85, 49.97], [0.64, 8.33, 49.92], [2.88, 7.35, 49.91], [4.22, 1.92, 48.79], [4.7, 5.15, 48.89], [0.36, 0.94, 48.35], [3.07, 6.09, 48.29], [0.32, 5.15, 48.39], [3.09, 1.88, 48.31], [1.44, 5.08, 47.9], [1.97, 1.92, 47.83], [3.3, 7.43, 46.81], [0.11, 8.26, 46.81], [4.45, 7.84, 46.76], [1.7, 3.52, 46.65], [1.7, 7.85, 45.75], [4.44, 3.52, 45.64], [3.29, 3.93, 45.59], [0.1, 3.11, 45.58], [1.46, 6.27, 44.5], [1.94, 0.77, 44.5], [3.07, 5.22, 44.04], [0.33, 1.82, 44.04], [3.07, 0.81, 44.04], [0.33, 6.23, 44.04], [4.21, 0.77, 43.57], [4.69, 6.27, 43.58], [0.55, 3.11, 42.48], [2.85, 3.93, 42.48], [1.7, 3.52, 42.43], [4.44, 7.84, 42.32], [4.45, 3.52, 41.42], [1.69, 7.85, 41.31], [0.54, 8.25, 41.26], [2.85, 7.44, 41.25], [4.21, 1.95, 40.17], [4.69, 5.09, 40.17], [0.33, 0.89, 39.71], [3.07, 6.15, 39.71], [0.33, 5.14, 39.71], [3.08, 1.91, 39.71], [1.46, 5.1, 39.24], [1.94, 1.95, 39.25], [3.3, 7.43, 38.15], [0.11, 8.26, 38.15], [4.45, 7.84, 38.1], [1.7, 3.52, 37.99], [1.7, 7.85, 37.09], [4.44, 3.52, 36.98], [3.29, 3.93, 36.93], [0.1, 3.11, 36.92], [1.41, 6.29, 35.82], [1.96, 0.74, 35.82], [3.05, 5.26, 35.38], [0.31, 1.76, 35.45], [3.08, 0.79, 35.33], [0.27, 6.31, 35.36], [4.2, 0.77, 34.83], [4.62, 6.42, 34.92], [0.54, 2.98, 33.88], [2.81, 3.86, 33.95], [1.67, 3.42, 33.88], [4.4, 7.88, 33.5], [4.32, 3.23, 32.87], [1.54, 7.97, 32.36], [0.36, 8.25, 32.08], [2.67, 7.59, 32.58], [4.67, 5.34, 32.25], [3.06, 6.05, 31.2], [0.28, 5.23, 31.81], [1.38, 4.93, 31.28]], "largest_force_eV_per_A": 0.076}, "notes_on_the_results": {"warnings": ["Si₃Ge's bare levels, and so the dipole, are those of its partly filled plane, and may be far from a real surface's. So may the line-up, where the crystals hardly bond.", "ZnCN₂'s bare levels, and so the dipole, are those of its partly filled plane, and may be far from a real surface's. So may the line-up, where the crystals hardly bond.", "Alone, the slab of Si₃Ge has rearranged, moving an atom of Si by 1.2 Å. Its bare levels are that slab's, and the work is measured against it."]}, "run_times": ["structure search with the learned potential PET-MAD and D3 (138 atoms): 606 s on 16 vCPUs (AMD EPYC).", "r²SCAN+rVV10 potentials and edges of a bulk crystal in our DFT code, 2 runs (4 to 16 atoms): 4 to 10 s each on 16 vCPUs (AMD EPYC).", "HSE06 band edges of a bulk crystal in our DFT code, 2 runs (4 to 16 atoms): 7 to 15 s each on 16 vCPUs (AMD EPYC).", "r²SCAN+rVV10 relaxation of a slab in our DFT code, 5 runs (58 to 138 atoms): 48 to 440 s each on 16 vCPUs (AMD EPYC).", "r²SCAN+rVV10 single point of a slab in our DFT code, 5 runs (58 to 138 atoms): 26 to 152 s each on 16 vCPUs (AMD EPYC, Intel Xeon)."]}